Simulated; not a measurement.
{"series": "Mo clusters on monolayer WSe₂", "what_changes": "the number of atoms", "about": "These values are gathered from the members' own records, and the series may have further members that aren't given here. A pair of members is compared in the methods that have both. The methods disagree on it if two put it in opposite orders, each by more than any stated margin, and it's otherwise too close to tell if one is within that margin. Signs are counted likewise. A percentage is null where the mean size is within the margin. Agreement between methods doesn't show that they're right.", "quantities": [{"quantity": "heaped less flat, for the whole cluster (positive if flat is lower), in eV", "methods_and_checks": ["Slab DFT in our DFT code, on the lowest flat and heaped clusters that a search with learned potentials and DFT found. Each semilocal method relaxed those, and any hybrid's or VASP's values are single points. A positive binding is a gain. One that breaks or much stretches a bond of the slab counts as reacted, and is used only where no other was found, or where most clusters react. A cluster is heaped if an atom sits on top of others, or stands over 1.2 Å above one and clearly further from the slab, so an upright one counts. Any other is called flat, and can be tilted, puckered or even three-dimensional. Either may be a saddle. This method missed our own marks against measurements. In r²SCAN+rVV10, dimers' binding on metals had a median error of 47% (0.09 eV; always guessing the measured median gives 34%), too strong in 6 of 14, with the right sign in 10 of 11 changes over 0.1 eV. Lone atoms' binding, nearly all on metals, had a median error of 26% (0.53 eV; always guessing the measured median gives 15%), too strong in 21 of 26, with the right sign in 48 of 62 changes over 0.1 eV. Whether the flat cluster of six is the lower gave the observed wetting in 50 of 59 pairs, and wrongly said 'wets' in 9 and 'does not wet' in 0, while guessing that metals alone are wetted gets 50. No nitride, silica or passivated face was among these. The search can miss a form's lowest cluster, and the slab, its mesh or a sheet's cell can be too small. A search of twice the effort from another seed, on 25 random pairs whose surface mostly stays intact, ended over 0.1 eV lower for 8 of 129 structures and as much higher for 1 (by at most 1.2 eV, or 11% of that one's binding against free atoms). It found 6 forms that the first hadn't, and missed 3. With a denser mesh (and a metal one layer thicker) or a wider sheet, the binding per atom of 12 clusters of four against free atoms moved by at most 0.09 eV (2%). Heaped less flat moved by at most 0.11 eV (10% of its mean size), but for one case whose new search missed the lowest heap, by 2.0 eV."], "members": [{"member": "2 atoms", "note": "A reacted structure lies 2.9 eV lower in r²SCAN+rVV10. Its own record lists doubts.", "r²SCAN+rVV10": 0.11, "PBEsol": 0.2, "rev-vdW-DF2": 0.18, "HSE06+D3(BJ)": 0.19}, {"member": "3 atoms", "note": "Its flat form's atoms differ in height by 1.1 Å, so that form isn't a level layer. Its own record lists doubts.", "r²SCAN+rVV10": -0.16, "PBEsol": -0.08}, {"member": "4 atoms", "note": "A reacted structure lies 3.6 eV lower in r²SCAN+rVV10. Its own record lists doubts.", "r²SCAN+rVV10": -0.32, "PBEsol": -0.5, "rev-vdW-DF2": -0.4, "HSE06+D3(BJ)": -0.3}, {"member": "5 atoms", "note": "Its own record lists doubts.", "r²SCAN+rVV10": -1.65, "PBEsol": -1.77, "rev-vdW-DF2": -1.49}, {"member": "6 atoms", "note": "Its own record lists doubts.", "r²SCAN+rVV10": -2.11, "PBEsol": -2.49, "rev-vdW-DF2": -2.03, "HSE06+D3(BJ)": -1.32}], "agreement": {"margin": 0.05, "all methods": {"on_each_member's_sign": {"agree": 5, "disagree": 0}, "on_each_pair's_order": {"agree": 10, "disagree": 0}}, "PBEsol against r²SCAN+rVV10": {"on_each_member's_sign": {"agree": 5, "disagree": 0}, "on_each_pair's_order": {"agree": 10, "disagree": 0}, "mean_difference": -0.102, "mean_absolute_difference_as_percent_of_the_mean_size": 19.5, "mean_absolute_difference_in_changes_between_members_as_percent_of_their_mean_size": 20.2}, "rev-vdW-DF2 against r²SCAN+rVV10": {"on_each_member's_sign": {"agree": 4, "disagree": 0}, "on_each_pair's_order": {"agree": 6, "disagree": 0}, "mean_difference": 0.0575, "mean_absolute_difference_as_percent_of_the_mean_size": 9.3, "mean_absolute_difference_in_changes_between_members_as_percent_of_their_mean_size": 9.1}, "HSE06+D3(BJ) against r²SCAN+rVV10": {"on_each_member's_sign": {"agree": 3, "disagree": 0}, "on_each_pair's_order": {"agree": 3, "disagree": 0}, "mean_difference": 0.297, "mean_absolute_difference_as_percent_of_the_mean_size": 35.0, "mean_absolute_difference_in_changes_between_members_as_percent_of_their_mean_size": 34.7}}}, {"quantity": "binding of the last atom, against a lone adatom, in eV", "methods_and_checks": ["Slab DFT in our DFT code, on the lowest flat and heaped clusters that a search with learned potentials and DFT found. Each semilocal method relaxed those, and any hybrid's or VASP's values are single points. A positive binding is a gain. One that breaks or much stretches a bond of the slab counts as reacted, and is used only where no other was found, or where most clusters react. A cluster is heaped if an atom sits on top of others, or stands over 1.2 Å above one and clearly further from the slab, so an upright one counts. Any other is called flat, and can be tilted, puckered or even three-dimensional. Either may be a saddle. This method missed our own marks against measurements. In r²SCAN+rVV10, dimers' binding on metals had a median error of 47% (0.09 eV; always guessing the measured median gives 34%), too strong in 6 of 14, with the right sign in 10 of 11 changes over 0.1 eV. Lone atoms' binding, nearly all on metals, had a median error of 26% (0.53 eV; always guessing the measured median gives 15%), too strong in 21 of 26, with the right sign in 48 of 62 changes over 0.1 eV. Whether the flat cluster of six is the lower gave the observed wetting in 50 of 59 pairs, and wrongly said 'wets' in 9 and 'does not wet' in 0, while guessing that metals alone are wetted gets 50. No nitride, silica or passivated face was among these. The search can miss a form's lowest cluster, and the slab, its mesh or a sheet's cell can be too small. A search of twice the effort from another seed, on 25 random pairs whose surface mostly stays intact, ended over 0.1 eV lower for 8 of 129 structures and as much higher for 1 (by at most 1.2 eV, or 11% of that one's binding against free atoms). It found 6 forms that the first hadn't, and missed 3. With a denser mesh (and a metal one layer thicker) or a wider sheet, the binding per atom of 12 clusters of four against free atoms moved by at most 0.09 eV (2%). Heaped less flat moved by at most 0.11 eV (10% of its mean size), but for one case whose new search missed the lowest heap, by 2.0 eV."], "members": [{"member": "2 atoms", "note": "A reacted structure lies 2.9 eV lower in r²SCAN+rVV10. Its own record lists doubts.", "r²SCAN+rVV10": 2.23, "HSE06+D3(BJ)": 2.0}, {"member": "3 atoms", "note": "Its flat form's atoms differ in height by 1.1 Å, so that form isn't a level layer. Its own record lists doubts.", "r²SCAN+rVV10": 2.14}, {"member": "4 atoms", "note": "A reacted structure lies 3.6 eV lower in r²SCAN+rVV10. Its own record lists doubts.", "r²SCAN+rVV10": 3.04}, {"member": "5 atoms", "note": "Its own record lists doubts.", "r²SCAN+rVV10": 3.45}, {"member": "6 atoms", "note": "Its own record lists doubts.", "r²SCAN+rVV10": 3.58}]}, {"quantity": "energy per atom over the bulk metal, in eV", "methods_and_checks": ["Slab DFT in our DFT code, on the lowest flat and heaped clusters that a search with learned potentials and DFT found. Each semilocal method relaxed those, and any hybrid's or VASP's values are single points. A positive binding is a gain. One that breaks or much stretches a bond of the slab counts as reacted, and is used only where no other was found, or where most clusters react. A cluster is heaped if an atom sits on top of others, or stands over 1.2 Å above one and clearly further from the slab, so an upright one counts. Any other is called flat, and can be tilted, puckered or even three-dimensional. Either may be a saddle. This method missed our own marks against measurements. In r²SCAN+rVV10, dimers' binding on metals had a median error of 47% (0.09 eV; always guessing the measured median gives 34%), too strong in 6 of 14, with the right sign in 10 of 11 changes over 0.1 eV. Lone atoms' binding, nearly all on metals, had a median error of 26% (0.53 eV; always guessing the measured median gives 15%), too strong in 21 of 26, with the right sign in 48 of 62 changes over 0.1 eV. Whether the flat cluster of six is the lower gave the observed wetting in 50 of 59 pairs, and wrongly said 'wets' in 9 and 'does not wet' in 0, while guessing that metals alone are wetted gets 50. No nitride, silica or passivated face was among these. The search can miss a form's lowest cluster, and the slab, its mesh or a sheet's cell can be too small. A search of twice the effort from another seed, on 25 random pairs whose surface mostly stays intact, ended over 0.1 eV lower for 8 of 129 structures and as much higher for 1 (by at most 1.2 eV, or 11% of that one's binding against free atoms). It found 6 forms that the first hadn't, and missed 3. With a denser mesh (and a metal one layer thicker) or a wider sheet, the binding per atom of 12 clusters of four against free atoms moved by at most 0.09 eV (2%). Heaped less flat moved by at most 0.11 eV (10% of its mean size), but for one case whose new search missed the lowest heap, by 2.0 eV."], "members": [{"member": "2 atoms", "note": "A reacted structure lies 2.9 eV lower in r²SCAN+rVV10. Its own record lists doubts.", "r²SCAN+rVV10": 4.15, "PBEsol": 4.25, "rev-vdW-DF2": 4.0}, {"member": "3 atoms", "note": "Its flat form's atoms differ in height by 1.1 Å, so that form isn't a level layer. Its own record lists doubts.", "r²SCAN+rVV10": 3.81, "PBEsol": 3.79, "rev-vdW-DF2": 3.63}, {"member": "4 atoms", "note": "A reacted structure lies 3.6 eV lower in r²SCAN+rVV10. Its own record lists doubts.", "r²SCAN+rVV10": 3.41, "PBEsol": 3.37, "rev-vdW-DF2": 3.24}, {"member": "5 atoms", "note": "Its own record lists doubts.", "r²SCAN+rVV10": 3.09, "rev-vdW-DF2": 2.92}, {"member": "6 atoms", "note": "Its own record lists doubts.", "r²SCAN+rVV10": 2.86, "PBEsol": 2.76, "rev-vdW-DF2": 2.7}]}]}